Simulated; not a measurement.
{"formula": "LuRhF7", "space_group": "P2_1", "property": "Bader charges", "method": {"name": "r²SCAN, with Bader's analysis of the density", "program": "our DFT code", "known_error": "In our tests on over 100 crystals, our DFT code's and VASP's mean charges of an element differed by 0.01 e in the median, and by about 0.3 e at most, in perchlorates, where our DFT code's match a calculation with all the electrons."}, "notes": ["Sites are numbered by element in the order of the structure's list, and are given only where an element's atoms differ by 0.05 e or more.", "A Bader charge is not an oxidation state: in a salt it's usually smaller, and in an alloy it also counts how the atoms share the space.", "Our own script averages the atoms' charges, and gives any maximum of the density on a bond between two like atoms of a non-metal or metalloid to those atoms.", "The remaining notes are on the crystal's structure and ground state.", "r²SCAN can choose the wrong magnetic order, or give one to a crystal that really has none."], "caution": "The crystal's structure or ground state is in some doubt; see the notes after the results.", "values": {"mean_charges_e": {"Lu": 2.42, "Rh": 2.08, "F": -0.64}, "charges_of_unlike_sites_e": {"F1": -0.61, "F2": -0.77, "F3": -0.65, "F4": -0.6, "F5": -0.6, "F6": -0.62, "F7": -0.65}, "mean_basin_volumes_Å3": {"Lu": 11.2, "Rh": 10.5, "F": 13.9}}, "structure": {"cell": {"a": 5.711, "b": 5.474, "c": 7.99, "beta": 101.89}, "sites": [["Lu", "2a", 0.1565, 0, 0.1885], ["Rh", "2a", 0.3125, 0.9929, 0.7244], ["F", "2a", 0.0295, 0.1817, 0.7084], ["F", "2a", 0.0396, 0.2985, 0.0175], ["F", "2a", 0.1261, 0.6909, 0.7115], ["F", "2a", 0.26, 0.9952, 0.4827], ["F", "2a", 0.3768, 0.9956, 0.9667], ["F", "2a", 0.4092, 0.3031, 0.2715], ["F", "2a", 0.4865, 0.7835, 0.2657]], "relaxed_in": "r²SCAN", "starting_structure": "a guess, made by putting other elements into another crystal's structure, and relaxing or resizing it with learned potentials"}, "ground_state": {"method": "r²SCAN", "program": "our DFT code", "energy_above_hull_meV_per_atom": 0, "magnetic_order": "ferromagnetic", "kind_of_order_is_decided_in_this_method": false}, "notes_on_the_results": {"notes": ["The basins leave out 3% of the cell, where the density is under 0.001 electrons per bohr³.", "The remaining notes are on the crystal's structure and ground state.", "The magnetic order is undecided, since the lowest states are too close to rank with confidence.", "The gap depends on the order: in r²SCAN and on the same k-points, another state, with opposed spins and no net moment, has a gap that is 0.09 eV wider.", "Without a U, the gap in r²SCAN of a compound with moments on an open d shell can be several times too narrow.", "The ground state leaves out spin–orbit coupling, which is strong on Rh, and can change or remove the moments, and with them the order and any gap."]}, "run_times": {"this_property": ["Our DFT code, r²SCAN single point with Bader charges (18 atoms, 200 k-points, spin-polarised): 1.7 min on 16 vCPUs (Intel Xeon)."]}}